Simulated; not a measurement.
{"material": "C2/m GaTe(20-1) on P-4m2 AlInAs₂(001) [zincblende (100)]", "family": "junctions of semiconductors and insulators", "design": {"substrate": "AlInAs2", "film": "GaTe", "fit": 1}, "method": "One abrupt interface between two stoichiometric slabs in vacuum, at 0 K, with the film strained to the substrate. Indices are on the axes of each space group's standard setting. Each crystal was relaxed beforehand in r²SCAN+rVV10 in VASP. The learned potential PET-MAD ranked its faces and endings, and with D3 chose the arrangement, and but for magnetic metals and some other magnets set the film's thinning and inner displacements and each slab's far face, which DFT holds as they are. r²SCAN+rVV10 in our DFT code (PAW, 480 eV, dipole correction) relaxed up to 6 Å on each side of the interface, and the same atoms of each slab alone, for up to three pairs of endings. The values are those of the pair with the highest work of separation less the cost of its two cuts, which is the potential's less what the bare slabs gain in DFT. Band edges are those of the unstrained bulk crystals in HSE06, plus any spin–orbit shift from r²SCAN in VASP, lined up by the atoms' potentials in each slab's middle, and followed to the interface along any field there.", "check_against_measurements": {"summary": "The valence offsets were compared with published measurements on 103 pairs, whatever face was measured, and the conduction offsets on 40, many of them derived from measured gaps. They were 0.91 and 0.93 eV off (root mean square). Half of the valence offsets were within 0.38 eV, but 19 missed by over 1 eV, and the worst by 3.9 eV. Sorted afterwards, those with a face that is said to be made neutral by a partly filled plane, or with a warning of a field, did no better than predicting no change, and those with a gap of over 6 eV were about 1.2 eV off. The work and the dipole are unchecked. About a fifth of the library was added after this comparison: most of its magnets, ordered alloys and semimetals, every crystal of over 24 atoms, and those with Pr, Nd or a noble gas.", "properties": {"valence offset": {"bar": "missed, with a mean error in a change of 0.92 eV, against a bar of 0.35 and 1.76 for predicting no change", "least_change_taken_as_resolved": "0.95 eV"}, "conduction offset": {"bar": "missed, with a mean error in a change of 0.70 eV, against a bar of 0.35 and 1.42 for predicting no change", "least_change_taken_as_resolved": "0.95 eV"}}}, "warnings": ["Under this face, AlInAs₂'s ordered cell has planes with unlike shares of In and Al, where a random alloy's are alike. So its bare levels and the values belong to this ordering and ending, and needn't be the alloy's.", "AlInAs₂ is a small ordered cell, which stands for a crystal whose mixed atoms are usually disordered. Its gap and band edges may differ from a random one's by a few tenths of an eV.", "Nothing tests how far the two crystals would react in time, or whether this interface could be grown. Other faces, endings or oxygen contents can give very different values."], "caution": "Some of these results are doubtful; see the notes after them.", "substrate": {"formula": "AlInAs2", "space_group": "P-4m2", "lattice_lengths_A": [4.14, 4.14, 5.898], "face": "(001)", "cells_in_the_ending": 2, "outer_planes_before_relaxing": "In, As₂ at 1.6 Å, Al₂ at 2.9 Å", "on_the_relaxed_bare_face": "each element's outermost atom lies at a depth of 0.0 Å for In, 0.3 Å for As and 1.7 Å for Al", "hse06_gap_eV": 1.4, "r2scan_rvv10_gap_without_spin_orbit_coupling_eV": 1.22, "spin_orbit_coupling_included": true, "bare_ionisation_energy_eV": 4.9, "bare_electron_affinity_eV": 3.5}, "film": {"formula": "GaTe", "space_group": "C2/m", "lattice_lengths_A": [17.613, 4.071, 10.493], "face": "(20-1)", "cells_in_the_ending": 1, "outer_planes_before_relaxing": "Te, Te₂ at 0.8 Å, Ga₂ at 1.5 Å, Ga at 2.4 Å", "on_the_relaxed_bare_face": "each element's outermost atom lies at a depth of 0.0 Å for Te and 1.4 Å for Ga", "note": "The lattice lengths are the unstrained crystal's, and the bare levels the strained film's.", "hse06_gap_eV": 1.65, "r2scan_rvv10_gap_without_spin_orbit_coupling_eV": 1.33, "spin_orbit_coupling_included": true, "bare_ionisation_energy_eV": 4.97, "bare_electron_affinity_eV": 3.32}, "fit": "3 cells of GaTe(20-1) on 8 of AlInAs₂(001), with [010] along [110], in 137.1 Å² and 236 atoms; the film is strained by −1.1% and −4.1% in the plane and +2.7% along its normal", "values": {"valence_offset_eV": -0.38, "conduction_offset_eV": -0.12, "work_of_separation_J_per_m2": 0.23, "shortest_distance_across_A": 3.41, "interface_dipole_eV": -0.31, "alignment": "between types I and II, as the two conduction edges are nearly level"}, "standard_errors": {}, "definitions": {"valence_offset_eV": "The film's valence edge less the substrate's.", "conduction_offset_eV": "The film's conduction edge less the substrate's.", "work_of_separation_J_per_m2": "The energy to part the interface into two relaxed slabs, with the film still strained.", "shortest_distance_across_A": "The shortest distance between an atom of the substrate and one of the film.", "interface_dipole_eV": "How far joining raises the film's levels against the substrate's, from where a common vacuum level puts them."}, "search": ["the learned potential PET-MAD, with D3's dispersion, relaxed 32 placings, and has a work of separation of 0.21 J/m² for this one", "AlInAs₂(001) is made neutral by a partly filled outer plane, and ends, before relaxing and in 2 cells of its face, in In, As₂ at 1.6 Å, Al₂ at 2.9 Å", "GaTe ends, before relaxing and in one cell of its face, in Te, Te₂ at 0.8 Å, Ga₂ at 1.5 Å, Ga at 2.4 Å", "AlInAs₂'s indices are on its ordered cell's axes, and its (001) is the (100) face of its parent zincblende"], "other_endings": [], "bonding": "shortest distance across 3.41 Å (Te–In, the film's atom first); contacts within 1.17 times their covalent radii and 0.7 Å of both atoms' shortest: none", "structure": {"cell_A": [[-8.28, -8.28, 0.0], [4.14, -12.419, 0.0], [0.0, 0.0, 60.48]], "symbols": "In As As Al Al As As In In As As Al Al As As In In As As Al Al As As In In As As Al Al As As In In As As Al Al As As In In As As Al Al As As In In As As Al Al As As In In As As Al Al As As In In As As Al Al As As In In As As Al Al As As In In As As Al Al As As In In As As Al Al As As In In As As Al Al As As In In As As Al Al As As In In As As Al Al As As In In As As Al Al As As In Te Te Te Ga Ga Ga Ga Ga Ga Te Te Te Te Te Te Ga Ga Ga Ga Ga Ga Te Te Te Te Te Te Ga Ga Ga Ga Ga Ga Te Te Te Te Te Te Ga Ga Ga Ga Ga Ga Te Te Te Te Te Te Ga Ga Ga Ga Ga Ga Te Te Te Te Te Te Ga Ga Ga Ga Ga Ga Te Te Te Te Te Te Ga Ga Ga Ga Ga Ga Te Te Te Te Te Te Ga Ga Ga Ga Ga Ga Te Te Te Te Te Te Ga Ga Ga Ga Ga Ga Te Te Te", "substrate_atoms": 128, "positions_from_the_learned_potential_A": [[-4.14, -12.41, 7.77], [-4.14, -6.6, 7.97], [-4.14, -9.95, 7.97], [-2.07, -10.35, 9.39], [-2.07, -6.21, 9.39], [-2.05, -8.28, 10.77], [-6.23, -8.28, 10.77], [-4.14, -12.42, 12.36], [-4.14, -8.28, 12.36], [-4.14, -6.21, 13.97], [-4.14, -10.35, 13.97], [-2.07, -10.35, 15.31], [-2.07, -6.21, 15.31], [-2.07, -8.28, 16.66], [-6.21, -8.28, 16.66], [-4.14, -12.42, 18.26], [-4.14, -8.28, 18.26], [-4.14, -6.21, 19.86], [-4.14, -10.35, 19.86], [-2.07, -10.35, 21.21], [-2.07, -6.21, 21.21], [-2.07, -8.28, 22.56], [-6.21, -8.28, 22.56], [-4.14, -12.42, 24.16], [-4.14, -8.28, 24.16], [-4.12, -6.23, 25.76], [-4.14, -10.33, 25.77], [-2.09, -10.33, 27.15], [-2.07, -6.21, 27.16], [-1.67, -8.27, 28.59], [-6.59, -8.29, 28.57], [-4.13, -8.26, 29.0], [-0.0, -8.27, 7.77], [0.0, -2.46, 7.97], [-0.0, -5.81, 7.97], [2.07, -6.21, 9.39], [-6.21, -10.35, 9.39], [-6.19, -12.42, 10.77], [-2.09, -4.14, 10.77], [0.0, -8.28, 12.36], [0.0, -4.14, 12.36], [0.0, -2.07, 13.97], [-0.0, -6.21, 13.97], [2.07, -6.21, 15.31], [-6.21, -10.35, 15.31], [-6.21, -12.42, 16.66], [-2.07, -4.14, 16.66], [0.0, -8.28, 18.26], [0.0, -4.14, 18.26], [0.0, -2.07, 19.86], [-0.0, -6.21, 19.86], [2.07, -6.21, 21.21], [-6.21, -10.35, 21.21], [-6.21, -12.42, 22.56], [-2.07, -4.14, 22.56], [0.0, -8.28, 24.16], [0.0, -4.14, 24.16], [0.03, -2.09, 25.77], [-0.0, -6.19, 25.78], [2.06, -6.21, 27.16], [-6.19, -10.36, 27.16], [-5.81, -12.43, 28.6], [-2.47, -4.11, 28.57], [-0.0, -4.13, 28.89], [-0.0, -16.55, 7.77], [0.0, -10.74, 7.97], [-0.0, -14.09, 7.97], [-2.07, -2.07, 9.39], [2.07, -10.35, 9.39], [2.09, -12.42, 10.77], [-2.09, -12.42, 10.77], [-4.14, -4.14, 12.36], [0.0, -12.42, 12.36], [0.0, -10.35, 13.97], [-0.0, -14.49, 13.97], [-2.07, -2.07, 15.31], [2.07, -10.35, 15.31], [2.07, -12.42, 16.66], [-2.07, -12.42, 16.66], [-4.14, -4.14, 18.26], [0.0, -12.42, 18.26], [0.0, -10.35, 19.86], [-0.0, -14.49, 19.86], [-2.07, -2.07, 21.21], [2.07, -10.35, 21.21], [2.07, -12.42, 22.56], [-2.07, -12.42, 22.56], [-4.14, -4.14, 24.16], [0.0, -12.42, 24.16], [-0.02, -10.36, 25.76], [0.01, -14.47, 25.75], [-2.05, -2.07, 27.11], [2.07, -10.31, 27.09], [2.48, -12.38, 28.47], [-2.45, -12.44, 28.55], [0.02, -12.41, 28.73], [4.14, -12.41, 7.77], [-4.14, -14.88, 7.97], [-4.14, -18.23, 7.97], [-6.21, -6.21, 9.39], [-2.07, -14.49, 9.39], [-2.05, -16.56, 10.77], [2.05, -8.28, 10.77], [0.0, 0.0, 12.36], [-4.14, -16.56, 12.36], [-4.14, -14.49, 13.97], [-4.14, -18.63, 13.97], [-6.21, -6.21, 15.31], [-2.07, -14.49, 15.31], [-2.07, -16.56, 16.66], [2.07, -8.28, 16.66], [0.0, 0.0, 18.26], [-4.14, -16.56, 18.26], [-4.14, -14.49, 19.86], [-4.14, -18.63, 19.86], [-6.21, -6.21, 21.21], [-2.07, -14.49, 21.21], [-2.07, -16.56, 22.56], [2.07, -8.28, 22.56], [0.0, 0.0, 24.16], [-4.14, -16.56, 24.16], [-4.17, -14.5, 25.76], [-4.14, -18.61, 25.74], [-6.21, -6.26, 27.08], [-2.09, -14.47, 27.08], [-1.69, -16.58, 28.41], [1.68, -8.29, 28.58], [-4.14, -16.61, 28.83], [-0.87, -11.08, 52.71], [0.67, -4.34, 52.0], [0.31, -15.03, 51.87], [-3.03, -11.68, 51.33], [0.58, -12.54, 51.05], [-1.15, -5.28, 50.33], [-2.78, -3.66, 49.64], [-3.11, -11.6, 48.92], [0.48, -12.44, 48.64], [-2.85, -9.11, 48.12], [2.3, -14.25, 47.96], [-1.67, -13.04, 47.24], [0.07, -3.73, 44.98], [0.23, -14.95, 44.25], [-1.52, -10.43, 44.1], [-2.09, -4.34, 43.6], [-4.02, -10.69, 43.3], [1.17, -13.14, 42.58], [-0.45, -11.5, 41.9], [-2.15, -4.29, 41.18], [-4.07, -10.63, 40.88], [2.26, -14.21, 40.37], [-2.26, -12.45, 40.22], [-0.71, -5.73, 39.5], [-0.35, -14.35, 37.23], [-1.56, -10.39, 36.51], [-0.51, -3.11, 36.4], [0.26, -12.2, 35.84], [-3.01, -3.42, 35.64], [-3.38, -11.33, 34.83], [0.51, -4.17, 34.15], [0.15, -12.1, 33.44], [-3.12, -3.34, 33.26], [-2.34, -12.37, 32.61], [-1.3, -5.13, 32.49], [1.6, -13.63, 31.85], [1.89, -8.32, 52.71], [-4.85, -9.86, 52.0], [3.07, -12.27, 51.87], [-0.27, -8.92, 51.33], [-4.94, -18.06, 51.05], [-6.67, -10.8, 50.33], [-0.02, -0.9, 49.64], [-0.35, -8.84, 48.92], [-5.04, -17.96, 48.64], [-0.09, -6.35, 48.12], [-3.22, -19.77, 47.96], [1.09, -10.28, 47.24], [-5.45, -9.25, 44.98], [2.99, -12.19, 44.25], [1.24, -7.67, 44.1], [-7.61, -9.86, 43.6], [-1.26, -7.93, 43.3], [-4.35, -18.66, 42.58], [2.31, -8.74, 41.9], [-7.67, -9.81, 41.18], [-1.31, -7.87, 40.88], [-3.26, -19.73, 40.37], [0.5, -9.69, 40.22], [-6.23, -11.24, 39.5], [2.41, -11.59, 37.23], [1.19, -7.63, 36.51], [-6.07, -8.65, 36.39], [3.02, -9.44, 35.83], [-0.28, -0.62, 35.56], [-0.61, -8.59, 34.82], [-5.03, -9.72, 34.15], [2.91, -9.34, 33.41], [-0.35, -0.54, 33.14], [0.42, -9.62, 32.57], [-6.84, -10.64, 32.44], [-3.92, -19.06, 31.75], [-3.63, -13.84, 52.71], [-2.09, -7.1, 52.0], [-2.45, -17.79, 51.87], [-5.79, -14.44, 51.33], [-2.18, -15.3, 51.05], [-3.91, -8.04, 50.33], [-5.54, -6.42, 49.64], [-5.87, -14.36, 48.92], [-2.28, -15.2, 48.64], [-5.61, -11.87, 48.12], [-0.46, -17.01, 47.96], [-4.43, -15.8, 47.24], [-2.69, -6.49, 44.98], [-2.53, -17.71, 44.25], [-4.28, -13.19, 44.1], [-4.85, -7.1, 43.6], [1.5, -5.17, 43.3], [-1.59, -15.9, 42.58], [-3.21, -14.26, 41.9], [-4.91, -7.05, 41.18], [1.45, -5.11, 40.88], [-0.5, -16.97, 40.37], [-5.02, -15.21, 40.22], [-3.47, -8.48, 39.5], [-3.11, -17.11, 37.23], [-4.32, -13.15, 36.51], [-3.31, -5.92, 36.41], [-2.51, -14.96, 35.85], [-5.81, -6.16, 35.58], [-6.14, -14.08, 34.83], [-2.24, -6.95, 34.16], [-2.59, -14.86, 33.44], [-5.92, -6.05, 33.17], [-5.08, -15.13, 32.58], [-4.09, -7.87, 32.5], [-1.1, -16.32, 31.85]], "relaxed_positions_A": [[-4.14, -12.41, 7.77], [-4.14, -6.6, 7.97], [-4.14, -9.95, 7.97], [-2.07, -10.35, 9.39], [-2.07, -6.21, 9.39], [-2.05, -8.28, 10.77], [-6.23, -8.28, 10.77], [-4.14, -12.42, 12.36], [-4.14, -8.28, 12.36], [-4.14, -6.21, 13.97], [-4.14, -10.35, 13.97], [-2.07, -10.35, 15.31], [-2.07, -6.21, 15.31], [-2.07, -8.28, 16.66], [-6.21, -8.28, 16.66], [-4.14, -12.42, 18.26], [-4.14, -8.28, 18.26], [-4.14, -6.21, 19.86], [-4.14, -10.35, 19.86], [-2.07, -10.35, 21.21], [-2.07, -6.21, 21.21], [-2.07, -8.28, 22.56], [-6.21, -8.28, 22.56], [-4.14, -12.42, 24.16], [-4.14, -8.28, 24.16], [-4.12, -6.23, 25.75], [-4.14, -10.34, 25.76], [-2.09, -10.33, 27.15], [-2.08, -6.21, 27.16], [-1.69, -8.27, 28.6], [-6.58, -8.29, 28.57], [-4.13, -8.25, 29.1], [-0.0, -8.27, 7.77], [0.0, -2.46, 7.97], [-0.0, -5.81, 7.97], [2.07, -6.21, 9.39], [-6.21, -10.35, 9.39], [-6.19, -12.42, 10.77], [-2.09, -4.14, 10.77], [0.0, -8.28, 12.36], [0.0, -4.14, 12.36], [0.0, -2.07, 13.97], [0.0, -6.21, 13.97], [2.07, -6.21, 15.31], [-6.21, -10.35, 15.31], [-6.21, -12.42, 16.66], [-2.07, -4.14, 16.66], [0.0, -8.28, 18.26], [0.0, -4.14, 18.26], [0.0, -2.07, 19.86], [0.0, -6.21, 19.86], [2.07, -6.21, 21.21], [-6.21, -10.35, 21.21], [-6.21, -12.42, 22.56], [-2.07, -4.14, 22.56], [0.0, -8.28, 24.16], [0.0, -4.14, 24.16], [0.03, -2.08, 25.76], [-0.01, -6.2, 25.77], [2.06, -6.21, 27.15], [-6.19, -10.37, 27.16], [-5.82, -12.44, 28.6], [-2.47, -4.11, 28.57], [-0.01, -4.13, 28.95], [-0.0, -16.55, 7.77], [0.0, -10.74, 7.97], [-0.0, -14.09, 7.97], [-2.07, -2.07, 9.39], [2.07, -10.35, 9.39], [2.09, -12.42, 10.77], [-2.09, -12.42, 10.77], [-4.14, -4.14, 12.36], [0.0, -12.42, 12.36], [0.0, -10.35, 13.97], [0.0, -14.49, 13.97], [-2.07, -2.07, 15.31], [2.07, -10.35, 15.31], [2.07, -12.42, 16.66], [-2.07, -12.42, 16.66], [-4.14, -4.14, 18.26], [0.0, -12.42, 18.26], [0.0, -10.35, 19.86], [0.0, -14.49, 19.86], [-2.07, -2.07, 21.21], [2.07, -10.35, 21.21], [2.07, -12.42, 22.56], [-2.07, -12.42, 22.56], [-4.14, -4.14, 24.16], [0.0, -12.42, 24.16], [-0.02, -10.36, 25.76], [0.0, -14.48, 25.75], [-2.06, -2.06, 27.11], [2.07, -10.32, 27.08], [2.48, -12.37, 28.46], [-2.44, -12.44, 28.56], [0.03, -12.4, 28.84], [4.14, -12.41, 7.77], [-4.14, -14.88, 7.97], [-4.14, -18.23, 7.97], [-6.21, -6.21, 9.39], [-2.07, -14.49, 9.39], [-2.05, -16.56, 10.77], [2.05, -8.28, 10.77], [0.0, 0.0, 12.36], [-4.14, -16.56, 12.36], [-4.14, -14.49, 13.97], [-4.14, -18.63, 13.97], [-6.21, -6.21, 15.31], [-2.07, -14.49, 15.31], [-2.07, -16.56, 16.66], [2.07, -8.28, 16.66], [0.0, 0.0, 18.26], [-4.14, -16.56, 18.26], [-4.14, -14.49, 19.86], [-4.14, -18.63, 19.86], [-6.21, -6.21, 21.21], [-2.07, -14.49, 21.21], [-2.07, -16.56, 22.56], [2.07, -8.28, 22.56], [0.0, 0.0, 24.16], [-4.14, -16.56, 24.16], [-4.17, -14.5, 25.75], [-4.14, -18.62, 25.73], [-6.21, -6.26, 27.08], [-2.09, -14.47, 27.08], [-1.71, -16.58, 28.4], [1.68, -8.29, 28.58], [-4.14, -16.62, 28.93], [-0.88, -11.07, 52.71], [0.66, -4.34, 52.0], [0.3, -15.02, 51.87], [-3.04, -11.68, 51.33], [0.57, -12.53, 51.05], [-1.16, -5.27, 50.33], [-2.78, -3.65, 49.64], [-3.12, -11.59, 48.92], [0.48, -12.43, 48.64], [-2.85, -9.1, 48.12], [2.29, -14.24, 47.96], [-1.68, -13.04, 47.24], [0.06, -3.72, 44.98], [0.22, -14.94, 44.25], [-1.53, -10.42, 44.1], [-2.09, -4.34, 43.59], [-4.02, -10.69, 43.3], [1.17, -13.13, 42.58], [-0.45, -11.49, 41.9], [-2.16, -4.28, 41.18], [-4.08, -10.63, 40.88], [2.25, -14.2, 40.37], [-2.27, -12.45, 40.22], [-0.72, -5.72, 39.5], [-0.36, -14.34, 37.23], [-1.57, -10.38, 36.51], [-0.51, -3.1, 36.39], [0.25, -12.19, 35.85], [-3.01, -3.41, 35.66], [-3.38, -11.34, 34.83], [0.52, -4.17, 34.15], [0.15, -12.11, 33.43], [-3.1, -3.35, 33.27], [-2.34, -12.37, 32.61], [-1.29, -5.14, 32.5], [1.59, -13.64, 31.83], [1.88, -8.31, 52.71], [-4.86, -9.86, 52.0], [3.06, -12.26, 51.87], [-0.28, -8.92, 51.33], [-4.95, -18.05, 51.05], [-6.68, -10.79, 50.33], [-0.02, -0.89, 49.64], [-0.36, -8.84, 48.92], [-5.04, -17.95, 48.64], [-0.09, -6.34, 48.12], [-3.23, -19.76, 47.96], [1.08, -10.28, 47.24], [-5.46, -9.24, 44.98], [2.98, -12.18, 44.25], [1.23, -7.66, 44.1], [-7.61, -9.86, 43.59], [-1.26, -7.93, 43.3], [-4.35, -18.65, 42.58], [2.31, -8.73, 41.9], [-7.68, -9.8, 41.18], [-1.32, -7.87, 40.88], [-3.27, -19.72, 40.37], [0.49, -9.69, 40.22], [-6.24, -11.24, 39.5], [2.4, -11.58, 37.23], [1.19, -7.62, 36.51], [-6.08, -8.64, 36.36], [3.01, -9.43, 35.83], [-0.3, -0.6, 35.55], [-0.61, -8.6, 34.82], [-5.03, -9.73, 34.15], [2.92, -9.35, 33.4], [-0.36, -0.54, 33.12], [0.43, -9.63, 32.57], [-6.83, -10.65, 32.44], [-3.91, -19.06, 31.71], [-3.64, -13.83, 52.71], [-2.1, -7.1, 52.0], [-2.46, -17.78, 51.87], [-5.8, -14.44, 51.33], [-2.19, -15.29, 51.05], [-3.92, -8.03, 50.33], [-5.54, -6.41, 49.64], [-5.88, -14.35, 48.92], [-2.28, -15.19, 48.64], [-5.61, -11.86, 48.12], [-0.47, -17.0, 47.96], [-4.44, -15.8, 47.24], [-2.7, -6.48, 44.98], [-2.54, -17.7, 44.25], [-4.29, -13.18, 44.1], [-4.85, -7.1, 43.59], [1.5, -5.17, 43.3], [-1.59, -15.89, 42.58], [-3.21, -14.25, 41.9], [-4.92, -7.04, 41.18], [1.44, -5.11, 40.88], [-0.51, -16.96, 40.37], [-5.03, -15.21, 40.22], [-3.48, -8.48, 39.5], [-3.12, -17.1, 37.23], [-4.33, -13.14, 36.51], [-3.31, -5.92, 36.39], [-2.51, -14.95, 35.85], [-5.82, -6.14, 35.57], [-6.14, -14.09, 34.83], [-2.22, -6.96, 34.16], [-2.59, -14.87, 33.44], [-5.92, -6.05, 33.15], [-5.08, -15.13, 32.59], [-4.08, -7.88, 32.49], [-1.08, -16.31, 31.84]], "largest_force_eV_per_A": 0.043}, "notes_on_the_results": {"known_limit": "Our DFT code often warns that a k-mesh, which is shifted off Γ, lacks the crystal's symmetry. For 107 bulk crystals with that warning, the HSE06 gaps were within 0.1 eV of VASP's. Its effect on the slabs is untested. ", "warnings": ["AlInAs₂'s bare levels, and so the dipole, are those of its partly filled plane, and may be far from a real surface's. So may the line-up, where the crystals hardly bond.", "The joined cell has rearranged, moving an atom of In in AlInAs₂ by 1.2 Å, and another search could end elsewhere.", "Alone, the slab of AlInAs₂ has rearranged, moving an atom of In by 1.2 Å, much as in the joined cell. Its bare levels are that slab's, and the work is measured against it."]}, "run_times": ["structure search with the learned potential PET-MAD and D3 (236 atoms): 523 s on 16 vCPUs (AMD EPYC).", "r²SCAN+rVV10 potentials and edges of a bulk crystal in our DFT code, 2 runs (4 to 12 atoms): 4 to 12 s each on 16 vCPUs (AMD EPYC, Intel Xeon).", "HSE06 band edges of a bulk crystal in our DFT code, 2 runs (4 to 12 atoms): 7 to 23 s each on 16 vCPUs (AMD EPYC, Intel Xeon).", "r²SCAN+rVV10 relaxation of a slab in our DFT code, 3 runs (108 to 236 atoms): 208 to 1,115 s each on 16 vCPUs (AMD EPYC).", "r²SCAN+rVV10 single point of a slab in our DFT code, 3 runs (108 to 236 atoms): 68 to 438 s each on 16 vCPUs (AMD EPYC, Intel Xeon)."]}